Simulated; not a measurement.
{"formula": "FrAuPo", "space_group": "Pmma", "property": "band gap", "method": {"name": "HSE06, without phonons or spin–orbit coupling, but for the values that name the coupling", "program": "dft", "known_error": "We have no test against measurement on compounds of Po or At, and in our tests on 56 of Tl, Pb or Bi, HSE06 without spin–orbit coupling missed the measured gap by 0.5 eV on average, and was usually too wide."}, "notes": ["HSE06's band edges were sought on its k-mesh, at points where the ground state's bands lie at or near their edges, and where its own levels pointed to a narrower gap. So a place that symmetry doesn't fix is usually taken from those bands, and is only rough.", "The change that spin–orbit coupling makes to the gap is from HSE06 made self-consistent with it.", "In our tests on 16 gaps under 4 eV, HSE06 with the coupling was 0.2 eV narrower than measured on average, and it can be 1 eV narrower in an ionic crystal.", "Coordinates of k are in the reciprocal axes of the conventional cell.", "The remaining notes are on the crystal's structure and ground state.", "Nearly all the compounds of Fr and Po from which the hull is built are copies of like elements' compounds, so a missing competing phase is likelier than usual.", "The ground state's two gaps alone don't show whether spin–orbit coupling has inverted the bands."], "structure": {"cell": {"a": 6.091, "b": 5.607, "c": 7.328}, "sites": [["Fr", "2e", 0.25, 0, 0.2695], ["Au", "2b", 0, 0.5, 0], ["Po", "2f", 0.25, 0.5, 0.6938]], "relaxed_in": "r²SCAN+rVV10", "starting_structure": "a guess, made by putting other elements into another crystal's structure, with its cell estimated from like compounds, by learned potentials and a fit to DFT's volumes"}, "values": {"band_gap_eV": 1.55, "gap_type": "indirect", "valence_top_at": "Γ", "conduction_bottom_at": "near k = (0, 0, 0.09)", "least_direct_gap_eV": 1.58, "least_direct_gap_at": "Γ", "band_gap_with_spin_orbit_eV": 1.25, "least_direct_gap_with_spin_orbit_eV": 1.29}, "ground_state": {"method": "r²SCAN+rVV10", "program": "dft", "energy_above_hull_meV_per_atom": 0, "band_gap_eV": 1.23, "band_gap_with_spin_orbit_eV": 0.98, "magnetic_order": "none"}, "notes_on_the_results": {"notes": ["At their nearest, the two edges' k-points lie 0.07 Å⁻¹ apart."]}, "run_times": {"this_property": ["HSE06 single point with band energies (6 atoms, 64 k-points, bands at 3 k-points): 27 s on 32 vCPUs (Intel Xeon).", "HSE06 single point with band energies, 2 runs (6 atoms): 16 s (24 k-points, bands at 4 k-points) and 28 s (36 k-points, bands at 6 k-points) on 16 vCPUs (Intel Xeon).", "HSE06+SOC single point with band energies (6 atoms, 36 k-points, bands at 2 k-points): 19 min on 32 vCPUs (Intel Xeon).", "Together these used 11 vCPU-hours."]}}